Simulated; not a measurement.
{"property": "ideal shear strength", "host": "CoSn", "host_structure": "CoSn-type", "load": "shear on (0 1 -1 0) along [0 0 0 1]", "series": ["Ideal strengths of CoSn-type CoSn", "The ideal strength of CoSn-type crystals in shear on (0 1 -1 0) along [0 0 0 1]"], "definition": "The crystal's (0 1 -1 0) planes, whose normal is z, are sheared evenly towards [0 0 0 1], which is x, with its atoms and the other five stresses relaxed. The ideal strength is the first peak of the true stress against the engineering strain, along a path that keeps the cell's periodicity and the symmetry that the load leaves. It is an upper bound for a crystal with no defects, and real ones usually fail far below it.", "method": "r²SCAN, PBEsol and RPBE each relaxed the crystal and followed its own path, in VASP 6.6.1 (a patched build), in a cell of 6 atoms with 972 k-points and Methfessel–Paxton smearing of 0.2 eV. All values are from plane waves to 600 eV and the PAW datasets Co_sv_GW and Sn_d_GW. Stresses were corrected for the basis's Pulay stress. An optimiser of ours relaxed whatever the load's symmetry leaves free, until what was left should change the stress by about 1% or 0.02 GPa, though a point, even the peak, can be some 6% high where the crystal is about to give way. The highest point was then nudged, within that symmetry, and relaxed again more tightly. A fall of under 2% or 0.12 GPa isn't counted as a peak. The peak is the highest calculated point, so its strain can be off by half a step, and its stress can be about 2% low. The runs had no spin. r²SCAN's path was tested near its highest stress, and further back if it was unstable there. The test took the phonons by finite displacements (Phonopy), at Γ alone, and long waves in every direction from the elastic constants under that stress. It misses instabilities at other wavevectors, and any that has healed by that strain. Wavevectors are in the conventional cell's reciprocal vectors. A long wave's stiffness isn't given where a phonon at Γ is imaginary. There is no spin–orbit coupling, zero-point motion or temperature.", "known_errors": "On the cases calculated so far, the main method missed its check against published measurements, most of them taken from abstracts or at second hand: a crystal's lowest limit in shear differed from the stress at an indenter's first pop-in by 38% (1.9 GPa) at the median of 22 crystals, and was the higher in 12, and the order was right in 83% of the pairs whose measurements differ by over 30%. In a sample of cases, a finer k-mesh with less smearing moved most peaks by under 1%, but several metals' by up to 7%. Where a curve pauses, the mesh can also decide whether that pause counts as the first peak, and so change the value severalfold. Single points in a second code, our DFT code, on the same structures gave most peak stresses within 2%, and all over 1 GPa within 6%. A metal's first slope is less certain than its peak. ", "doubts": ["Some of these results are doubtful; see the notes after them."], "peak_stress_GPa": {"r2SCAN": 17.0, "PBEsol": 16.7, "RPBE": 13.6}, "agreement": "The methods span 3.4 GPa, or 22% of their mean size.", "strain_at_the_peak_percent": {"r2SCAN": 31.5, "PBEsol": 31.5, "RPBE": 31.5}, "how_the_path_ends": {"r2SCAN, PBEsol and RPBE": "The stress passes through a smooth peak."}, "earlier_instability": "In r²SCAN the path becomes unstable at about 20.6% strain and 14.1 GPa, which is 83% of its highest stress, by a soft phonon at Γ. Beyond that the crystal would leave this path. It may fail there, or turn into a less symmetric form that carries more, which wasn't followed.", "peak_stress_over_modulus_under_this_load_r2SCAN": 0.212, "unstrained_crystal": {"space_group": "P6/mmm (191)", "conventional_cell_to_which_the_indices_refer": {"r2SCAN": {"a_ang": 5.246, "c_ang": 4.181, "gamma": 120.0}, "PBEsol": {"a_ang": 5.222, "c_ang": 4.167, "gamma": 120.0}, "RPBE": {"a_ang": 5.341, "c_ang": 4.264, "gamma": 120.0}}, "modulus_under_this_load_from_the_elastic_constants_r2SCAN_GPa": 80, "the_same_from_a_parabola_through_the_path's_first_three_points_r2SCAN_GPa": 80, "structure_r2SCAN": {"cell_ang": [[0.0, 5.246, 0.0], [0.0, -2.623, 4.543], [4.181, 0.0, 0.0]], "atoms_ang": ["Co 0.000 2.623 0.000", "Co 0.000 -1.311 2.272", "Co 0.000 1.311 2.272", "Sn 0.000 0.000 0.000", "Sn 2.090 0.000 3.029", "Sn 2.090 2.623 1.514"]}}, "path_r2SCAN": {"columns": ["strain_percent", "stress_GPa", "energy_meV_per_atom", "volume_change_percent", "strain_along_z_percent", "the_Co–Sn_bond_that_stretches_most_ang"], "rows": ["0.0 | 0.0 | 0.0 | 0.0 | 0.0 | 2.581", "1.4 | 1.12 | 0.8 | 0.0 | 0.0 | 2.599", "3.5 | 2.8 | 5.1 | 0.1 | 0.0 | 2.626", "7.0 | 5.53 | 20.2 | 0.3 | 0.1 | 2.674", "10.5 | 8.12 | 44.9 | 0.7 | 0.1 | 2.726", "14.0 | 10.5 | 78.3 | 1.2 | 0.2 | 2.782", "17.5 | 12.6 | 119.4 | 1.8 | 0.4 | 2.841", "21.0 | 14.3 | 166.7 | 2.6 | 0.5 | 2.905", "24.5 | 15.6 | 218.8 | 3.5 | 0.7 | 2.971", "28.0 | 16.6 | 274.0 | 4.4 | 1.0 | 3.039", "31.5 | 17.0 | 329.6 | 5.6 | 1.2 | 3.104", "35.0 | 16.9 | 383.8 | 6.7 | 1.5 | 3.169", "38.5 | 15.9 | 432.4 | 8.0 | 1.7 | 3.231"]}, "tests_of_stability_r2SCAN": {"columns": ["strain_percent", "lowest_phonon", "stiffness_of_the_softest_long_wave_GPa"], "rows": ["17.5 | 1.91 THz at Γ | 34.9", "21.0 | 0.69i THz at Γ | –", "24.5 | 2.20i THz at Γ | –", "28.0 | 2.98i THz at Γ | –"]}, "path_PBEsol_strain_percent_and_stress_GPa": "0.0 0.0; 1.4 1.1; 3.5 2.75; 7.0 5.4; 10.5 7.89; 14.0 10.2; 17.5 12.2; 21.0 13.9; 24.5 15.3; 28.0 16.3; 31.5 16.7; 35.0 16.5; 38.5 15.6", "path_RPBE_strain_percent_and_stress_GPa": "0.0 0.0; 1.4 0.91; 3.5 2.27; 7.0 4.48; 10.5 6.56; 14.0 8.46; 17.5 10.2; 21.0 11.5; 24.5 12.6; 28.0 13.4; 31.5 13.6; 35.0 13.2", "at_the_highest_stress_r2SCAN": {"space_group": "C2/m (12)", "stresses_xx_yy_zz_yz_xz_xy_GPa_tension_positive": [0.0, 0.0, 0.01, 0.0, 17.0, 0.0], "bonds_in_the_cell_with_their_lengths_unstrained_and_here_ang": ["2 Co–Sn: 2.58 to 3.10", "4 Co–Sn: 2.58 to 2.89", "1 Sn–Sn: 3.03 to 3.24", "4 Co–Co: 2.62 to 2.73", "4 Co–Sn: 2.62 to 2.73", "2 Sn–Sn: 3.03 to 3.02", "2 Co–Sn: 2.62 to 2.57", "2 Co–Co: 2.62 to 2.57", "4 Co–Sn: 2.58 to 2.47", "2 Co–Sn: 2.58 to 2.34"], "structure": {"cell_ang": [[0.0, 5.145, 0.0], [1.431, -2.572, 4.599], [4.445, 0.0, 0.0]], "atoms_ang": ["Co 0.000 2.572 0.000", "Co 0.716 -1.286 2.300", "Co 0.716 1.286 2.300", "Sn 0.000 0.000 0.000", "Sn 3.188 0.000 3.047", "Sn 2.688 2.572 1.553"]}}, "notes_on_the_results": {"doubts": ["At the highest stress, r²SCAN has a state with moments of up to 1.36 μB that is 53.5 meV an atom lower. On the same structure its stress is about 11.9 GPa, against 17.0 without spin."]}, "run_times": ["r²SCAN relaxation of the crystal, in VASP (6 atoms): 855 s on 32 vCPUs (AMD EPYC).", "r²SCAN relaxations along the path, in VASP, 4 runs (6 atoms): 1,207 to 1,634 s each on 32 vCPUs (AMD EPYC, Intel Xeon).", "r²SCAN single point at the peak, and a trial of moments, in VASP (6 atoms): 6,013 s on 32 vCPUs (AMD EPYC).", "r²SCAN phonons and stiffness of the unstrained crystal, in VASP (36 atoms): 24,338 s on 32 vCPUs (AMD EPYC).", "r²SCAN phonons and stiffness of the strained crystal, in VASP, 4 runs (6 atoms): 4,862 to 7,477 s each on 32 vCPUs (AMD EPYC, Intel Xeon).", "PBEsol relaxation of the crystal, in VASP (6 atoms): 140 s on 32 vCPUs (AMD EPYC).", "PBEsol relaxations along the path, in VASP, 2 runs (6 atoms): 519 to 1,216 s each on 32 vCPUs (AMD EPYC, Intel Xeon).", "RPBE relaxation of the crystal, in VASP (6 atoms): 189 s on 32 vCPUs (Intel Xeon).", "RPBE relaxations along the path, in VASP, 2 runs (6 atoms): 480 to 1,330 s each on 32 vCPUs (AMD EPYC, Intel Xeon)."]}